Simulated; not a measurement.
{"formula": "Fr2NbOF5", "space_group": "I4mm", "property": "effective masses", "method": {"name": "r²SCAN without spin–orbit coupling or phonons, as the bare bands' conductivity masses, averaged over each edge's carriers at 300 K", "program": "The DFT code and BoltzTraP2 26.3.1"}, "notes": ["A carrier's mass is the harmonic mean over directions.", "The distance to the next band is the least at one k-point, among the states within 0.1 eV of the edge.", "A density-of-states mass gives the effective density of states at 300 K, and can lie under the conductivity mass where a band isn't parabolic.", "Spin–orbit coupling on its heavy atoms can change the masses markedly.", "Values are capped at 50 mₑ. A heavier mass is only rough, and the interpolation's noise can make it far too light.", "Coordinates of k are in the reciprocal axes of the conventional cell.", "The remaining notes are on the crystal's structure and ground state.", "Nearly all the compounds of Fr from which the hull is built are copies of like elements' compounds, so a missing competing phase is likelier than usual.", "In a wide-gap oxide of Ti, V, Nb, Ta, Mo or W, the gap in r²SCAN is typically 0 to 15% below the measured edge of absorption, by our tests."], "caution": "Some of these results are doubtful; see the notes after them.", "values": {"electron_mass_mₑ": 36, "electron_masses_by_direction_mₑ": {"in the ab plane": 24, "along c": "over 50"}, "electron_density_of_states_mass_mₑ": 21, "effective_density_of_conduction_states_at_300_K_per_cm3": 2.5e+21, "conduction_bottom_at": "zone-boundary point k = (0, 0, 1)", "distance_to_the_next_conduction_band_eV": 0.81, "hole_mass_mₑ": 34, "hole_masses_by_direction_mₑ": {"in the ab plane": 24, "along c": "over 50"}, "hole_density_of_states_mass_mₑ": 29, "effective_density_of_valence_states_at_300_K_per_cm3": 3.9e+21, "valence_top_at": "zone-boundary point k = (0.5, 0.5, 0)", "distance_to_the_next_valence_band_eV": 0.0}, "structure": {"cell": {"a": 6.46, "c": 9.905}, "sites": [["Fr", "4b", 0, 0.5, 0], ["Nb", "2a", 0, 0, 0.2428], ["O", "2a", 0, 0, 0.0654], ["F", "2a", 0, 0, 0.4536], ["F", "8c", 0.2129, 0.2129, 0.2635]], "relaxed_in": "r²SCAN", "starting_structure": "a guess, made by putting other elements into another crystal's structure, with its cell estimated from like compounds, by learned potentials and a fit to DFT's volumes"}, "ground_state": {"method": "r²SCAN", "program": "dft", "energy_above_hull_meV_per_atom": 0, "magnetic_order": "none"}, "notes_on_the_results": {"notes": ["Electrons, whose edge lies at the zone-boundary point k = (0, 0, 1): 24.0 mₑ in the ab plane and 4400 along c, with a harmonic mean of 35.9. Their density-of-states mass, with all bands and valleys, is 21.3 mₑ. At the edge's own wavevector, the next band lies 1.09 eV higher. Among the states within 0.1 eV of the edge, that vertical distance falls to about 0.81 eV.", "Holes, whose edge lies at the zone-boundary point k = (0.5, 0.5, 0): 23.9 mₑ in the ab plane and 240 along c, with a harmonic mean of 34.1. Their density-of-states mass, with all bands and valleys, is 28.7 mₑ. At the edge's own wavevector, the next band lies 0.30 eV lower. Among the states within 0.1 eV of the edge, that vertical distance falls to zero.", "HSE06 puts the valence top at zone-boundary point k = (0, 0, 1), so the holes' masses may differ from these."], "on_the_method": {"known_error": "We have no test on bands as narrow as its electrons' and holes', whose masses depend strongly on the functional, and whose real carriers often hop as small polarons."}}, "run_times": {"this_property": ["r²SCAN single point with band energies, 3 runs (9 atoms, 75 k-points): from 10 s (bands at 1 k-point) to 26 s (bands at 71 k-points) on 4 vCPUs (AMD EPYC), summing to 53 s.", "r²SCAN single point with band energies, 3 runs (9 atoms, 75 k-points): from 15 s (bands at 152 k-points) to 24 s (bands at 320 k-points) on 16 vCPUs (AMD EPYC), summing to 60 s.", "BoltzTraP2, band interpolation and Boltzmann transport (9 atoms, 4 bands, 213 irreducible k-points): 5 s on 4 vCPUs (Intel Xeon).", "Together these used 20 vCPU-minutes."]}}